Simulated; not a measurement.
{"series": "Paramagnetic defects on a site of O in α-Al₂O₃, at the charge +1", "what_changes": "what is there (a small v is a vacancy)", "about": "These values are gathered from the members' own records, and the series may have further members that aren't given here. A pair of members is compared in the methods that have both. The methods disagree on it if two put it in opposite orders, each by more than any stated margin, and it's otherwise too close to tell if one is within that margin. Signs are counted likewise. A percentage is null where the mean size is within the margin. Agreement between methods doesn't show that they're right.", "quantities": [{"quantity": "the principal hyperfine coupling of ²⁷Al, for the shell and along the axis where it's largest in HSE06, in MHz", "methods_and_checks": ["These are calculated by DFT in VASP, in HSE06, a dielectric-dependent PBE0, r²SCAN and PBEsol, all at HSE06's static structure, with no spin–orbit coupling. Even in the hybrids, a small isotropic part can be off by tens of per cent or more for that reason, as each record's tests on radicals show. Each cell has one k-point. For the same spin density a coupling goes as 1/S. Against measured couplings, HSE06's median error in size was 7% for nuclei other than transition-metal guests' own, which passed our check, and 39% for those, which missed it: d³ and d⁵ ions were too small, and the d⁷ and d⁸ ions of Co, Ni and Cu too large."], "members": [{"member": "C_O, S = 1/2", "note": "never the lowest charge", "HSE06": 62.5, "DD-PBE0": 63.5, "r²SCAN": 58.0, "PBEsol": 61.9}, {"member": "S_O, S = 1/2", "note": "never the lowest charge", "HSE06": -14.8, "DD-PBE0": -15.5, "r²SCAN": -15.2, "PBEsol": -11.7}, {"member": "Se_O, S = 1/2", "note": "never the lowest charge", "HSE06": 16.6, "DD-PBE0": 16.5, "r²SCAN": 16.7, "PBEsol": 20.6}, {"member": "v_O, S = 1/2", "HSE06": 166.0, "DD-PBE0": 163.0, "r²SCAN": 170.0, "PBEsol": 177.0}], "agreement": {"margin": 1.0, "all methods": {"on_each_member's_sign": {"agree": 4, "disagree": 0}, "on_each_pair's_order": {"agree": 6, "disagree": 0}}, "DD-PBE0 against HSE06": {"on_each_member's_sign": {"agree": 4, "disagree": 0}, "on_each_pair's_order": {"agree": 6, "disagree": 0}, "mean_difference": -0.7, "mean_absolute_difference_as_percent_of_the_mean_size": 1.8, "mean_absolute_difference_in_changes_between_members_as_percent_of_their_mean_size": 2.1}, "r²SCAN against HSE06": {"on_each_member's_sign": {"agree": 4, "disagree": 0}, "on_each_pair's_order": {"agree": 6, "disagree": 0}, "mean_difference": -0.2, "mean_absolute_difference_as_percent_of_the_mean_size": 3.5, "mean_absolute_difference_in_changes_between_members_as_percent_of_their_mean_size": 4.4}, "PBEsol against HSE06": {"on_each_member's_sign": {"agree": 4, "disagree": 0}, "on_each_pair's_order": {"agree": 6, "disagree": 0}, "mean_difference": 4.38, "mean_absolute_difference_as_percent_of_the_mean_size": 7.2, "mean_absolute_difference_in_changes_between_members_as_percent_of_their_mean_size": 6.1}}}, {"quantity": "the principal hyperfine coupling of ¹⁷O, for the shell and along the axis where it's largest in HSE06, in MHz", "methods_and_checks": ["These are calculated by DFT in VASP, in HSE06, a dielectric-dependent PBE0, r²SCAN and PBEsol, all at HSE06's static structure, with no spin–orbit coupling. Even in the hybrids, a small isotropic part can be off by tens of per cent or more for that reason, as each record's tests on radicals show. Each cell has one k-point. For the same spin density a coupling goes as 1/S. Against measured couplings, HSE06's median error in size was 7% for nuclei other than transition-metal guests' own, which passed our check, and 39% for those, which missed it: d³ and d⁵ ions were too small, and the d⁷ and d⁸ ions of Co, Ni and Cu too large."], "members": [{"member": "C_O, S = 1/2", "note": "never the lowest charge", "HSE06": -49.4, "DD-PBE0": -50.3, "r²SCAN": -53.8, "PBEsol": -45.9}, {"member": "S_O, S = 1/2", "note": "never the lowest charge", "HSE06": -53.6, "DD-PBE0": -54.9, "r²SCAN": -57.9, "PBEsol": -47.5}, {"member": "Se_O, S = 1/2", "note": "never the lowest charge", "HSE06": -59.8, "DD-PBE0": -61.3, "r²SCAN": -64.2, "PBEsol": -53.5}, {"member": "v_O, S = 1/2", "HSE06": -35.1, "DD-PBE0": -35.4, "r²SCAN": -37.7, "PBEsol": -33.8}], "agreement": {"margin": 1.0, "all methods": {"on_each_member's_sign": {"agree": 4, "disagree": 0}, "on_each_pair's_order": {"agree": 6, "disagree": 0}}, "DD-PBE0 against HSE06": {"on_each_member's_sign": {"agree": 4, "disagree": 0}, "on_each_pair's_order": {"agree": 6, "disagree": 0}, "mean_difference": -1.0, "mean_absolute_difference_as_percent_of_the_mean_size": 2.0, "mean_absolute_difference_in_changes_between_members_as_percent_of_their_mean_size": 5.1}, "r²SCAN against HSE06": {"on_each_member's_sign": {"agree": 4, "disagree": 0}, "on_each_pair's_order": {"agree": 6, "disagree": 0}, "mean_difference": -3.93, "mean_absolute_difference_as_percent_of_the_mean_size": 7.9, "mean_absolute_difference_in_changes_between_members_as_percent_of_their_mean_size": 7.0}, "PBEsol against HSE06": {"on_each_member's_sign": {"agree": 4, "disagree": 0}, "on_each_pair's_order": {"agree": 6, "disagree": 0}, "mean_difference": 4.3, "mean_absolute_difference_as_percent_of_the_mean_size": 8.7, "mean_absolute_difference_in_changes_between_members_as_percent_of_their_mean_size": 22.5}}}]}